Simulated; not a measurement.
{"formula": "Ti4TaNi5Sn5", "space_group": "R3m", "property": "plasma frequency and Fermi velocity", "method": {"name": "r²SCAN", "program": "The DFT code and BoltzTraP2 26.3.1", "known_error": "In our tests on 28 metals, its plasma frequencies missed the measured ones by 13% in the median and were mostly too high, most of all in the magnets Fe and FeSn, at 1.7 and 2.6 times the measured."}, "notes": ["BoltzTraP2 interpolated the bands from 111 irreducible k-points. The sums over the Fermi surface are at 300 K, without spin–orbit coupling. The plasma frequency is Drude's, unscreened. All electrons are taken to have one mean free path λ, which isn't calculated. Correlations that make electrons heavier are left out."], "values": {"plasma_frequency_eV": 1.82, "rms_fermi_velocity_1e5_m_per_s": 2.72, "resistivity_times_mean_free_path_1e-16_ohm_m2": 40.9, "lowest_plasma_frequency_eV": 1.29, "highest_plasma_frequency_eV": 2.03, "resistivity_times_mean_free_path_along_best_axis_1e-16_ohm_m2": 33.0, "resistivity_times_mean_free_path_along_worst_axis_1e-16_ohm_m2": 79.3}, "structure": {"cell": {"a": 4.182, "c": 51.255}, "sites": [["Ti", "3a", 0, 0, 0], ["Ti", "3a", 0, 0, 0.1986], ["Ti", "3a", 0, 0, 0.3993], ["Ti", "3a", 0, 0, 0.799], ["Ta", "3a", 0, 0, 0.5997], ["Ni", "3a", 0, 0, 0.0492], ["Ni", "3a", 0, 0, 0.2501], ["Ni", "3a", 0, 0, 0.4491], ["Ni", "3a", 0, 0, 0.6492], ["Ni", "3a", 0, 0, 0.8491], ["Sn", "3a", 0, 0, 0.0992], ["Sn", "3a", 0, 0, 0.3005], ["Sn", "3a", 0, 0, 0.4989], ["Sn", "3a", 0, 0, 0.6995], ["Sn", "3a", 0, 0, 0.8986]], "relaxed_in": "r²SCAN", "starting_structure": "a guess, made by putting other elements into another crystal's structure, and relaxing or resizing it with learned potentials"}, "ground_state": {"method": "r²SCAN", "program": "dft", "energy_above_hull_meV_per_atom": 14, "magnetic_order": "none"}, "notes_on_the_results": {"notes": ["The plasma frequency is 2.03 eV in the ab plane and 1.29 along c, with a root mean square of 1.82. On their own k-mesh, these sums have 0.30 states per eV and atom at the Fermi level.", "The resistivity times λ is 33.0 × 10⁻¹⁶ Ω m² in the ab plane and 79.3 along c, with a harmonic mean of 40.9.", "The remaining notes are on the crystal's structure and ground state.", "The ground state's Fermi level lies about 0.4 eV above a gap of about 0.4 eV, with 1 electron between them for every 15 atoms."]}, "run_times": {"this_property": ["r²SCAN single point with band energies, 3 runs (15 atoms, 200 k-points): from 20 s (bands at 40 k-points) to 69 s (bands at 320 k-points) on 16 vCPUs (AMD EPYC), summing to 1.9 min.", "BoltzTraP2, band interpolation and Boltzmann transport, 2 runs (15 atoms, 4 bands): 3 s (40 irreducible k-points) and 3 s (111 irreducible k-points) on 4 vCPUs (AMD EPYC).", "Together these used 30 vCPU-minutes."]}}